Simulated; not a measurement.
{"formula": "TiMoP2", "space_group": "Imm2", "property": "Bader charges", "method": {"name": "r²SCAN, with Bader's analysis of the density", "program": "our DFT code", "known_error": "In our tests on over 100 crystals, our DFT code's and VASP's mean charges of an element differed by 0.01 e in the median, and by about 0.3 e at most, in perchlorates, where our DFT code's match a calculation with all the electrons."}, "notes": ["Sites are numbered by element in the order of the structure's list, and are given only where an element's atoms differ by 0.05 e or more.", "A Bader charge is not an oxidation state: in a salt it's usually smaller, and in an alloy it also counts how the atoms share the space.", "Our own script averages the atoms' charges, and gives any maximum of the density on a bond between two like atoms of a non-metal or metalloid to those atoms.", "Electrons between the atoms, as in an electride, count as an atom's unless the density has a maximum there."], "caution": "The crystal's structure or ground state is in some doubt; see the notes after the results.", "values": {"mean_charges_e": {"Ti": 1.46, "Mo": 0.72, "P": -1.09}, "charges_of_unlike_sites_e": {"P1": -1.17, "P2": -1.01}, "mean_basin_volumes_Å3": {"Ti": 9.5, "Mo": 14.7, "P": 17.3}}, "structure": {"cell": {"a": 3.2, "b": 3.302, "c": 11.151}, "sites": [["Ti", "2a", 0, 0, 0], ["Mo", "2b", 0, 0.5, 0.246], ["P", "2a", 0, 0, 0.5807], ["P", "2b", 0, 0.5, 0.8323]], "relaxed_in": "r²SCAN", "starting_structure": "a guess, made by putting other elements into another crystal's structure, and relaxing or resizing it with learned potentials"}, "ground_state": {"method": "r²SCAN", "program": "our DFT code", "energy_above_hull_meV_per_atom": 31, "magnetic_order": "none"}, "notes_on_the_results": {"notes": ["The remaining notes are on the crystal's structure and ground state.", "Learned potentials relaxed some other structures of this formula and put them higher, and DFT didn't calculate them, so one may still be lower."]}, "run_times": {"this_property": ["Our DFT code, r²SCAN single point with Bader charges (4 atoms, 3,840 k-points): 22 s on 4 vCPUs (AMD EPYC)."]}}